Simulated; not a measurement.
{"subject": "Segregation of In to the (10-12)[1-210] symmetric tilt boundary of Ru (hcp)", "series": ["Guests at the (10-12)[1-210] symmetric tilt boundary of Ru (hcp), in which the guest changes", "In at the grain boundaries of Ru (hcp), in which the boundary changes", "In at the (10-12)[1-210] symmetric tilt boundary of hcp metals, in which the host changes"], "method": "Plane-wave PAW r²SCAN, at a cutoff of 450 eV, with no spin–orbit coupling, zero-point energy or entropy. The periodic cell has 128 sites and one guest for every 0.69 nm² of the boundary, 8.3 Å from its images. Its size is fixed, and its second boundary, whose atoms are held, is 12.7 Å away. The learned potential PET-MAD proposed forms at the boundary from 21 starts. r²SCAN relaxed 6 of those forms, mostly the likeliest to be lowest. The perfect crystal, in a cell of 96 sites, was searched likewise. The starts had the guest both on sites and in holes, and an atom that it replaces goes to the perfect crystal. A guest beside a vacancy wasn't tried, and a large one may lie lower there. Relaxations ran to 0.015 eV/Å, looser than the program's default, on 6 k-points with a Gaussian smearing of 0.25 eV. Each energy is a single point on 36 k-points, at a smearing of 0.15 eV, with a search for lower electronic states, extrapolated to no smearing. In those the program solves a few k-points and interpolates to the rest, which isn't its default, and the search's trials take a coarser mesh. The other cells' meshes are about as dense. The other methods are such single points on r²SCAN's lowest structures, scaled to their own volume of Ru: PBEsol (360 eV, lengths × 0.9954) and RPBE (360 eV, lengths × 1.0116). Neighbours are an element's atoms up to 1.25 times as far as its nearest. A segregation energy is a form's energy less that of the guest's lowest form in the perfect crystal, so a negative one means that the boundary binds it. Whether the guest would dissolve or precipitate isn't tested.", "known_errors": "In our tests on 14 cases in metals, twice the area moved the lowest segregation energy by 0.04 eV on average (6% of the mean size, and at most 0.20 eV), and the change in the work of separation by 0.05 eV on average (5% of the mean size, and at most 0.39 eV). Harder searches on other potentials found a form over 0.05 eV lower, in the bulk or at the boundary, in none of 40 random cases, and on the faces in 1 of 40.", "lab_check": "This sort missed its lab check, of segregation energies in metals. Differences between guests' enthalpies in one metal were off by 0.43 eV, or 139% of their measured size. The median of three of our higher-energy boundaries stood for a polycrystal. Ours is the lowest site's energy at 0 K, while a measurement is made hot, and averages over many sites.", "clean_boundary": {"method": "r²SCAN", "crystal": "hcp", "disorientation_deg": 84.59, "energy_J_m2": 0.97, "excess_volume_A": 0.09, "work_of_separation_J_m2": 5.69, "roomiest_hole_radius_A": 1.89, "roomiest_hole_radius_in_the_bulk_A": 1.89, "repeat_in_coincidence_cells": 1, "found_by": "A search of 2,447 trials on interatomic potentials, ranked by the learned PET-MAD, varied the grains' slide, the boundary's number of atoms and its repeat, at the crystal's composition. r²SCAN relaxed the lowest candidates, and this is the lowest of those that ended soundly, or the simplest that ties with it."}, "in_the_perfect_crystal": [{"form": "in place of Ru", "r²SCAN": {"site_without_the_guest": {"neighbours": "12 Ru at a mean 2.67 Å", "Voronoi_volume_A3": 13.5}, "guest_to_neighbours_A": {"Ru": [2.72, 2.72, 2.72, 2.72, 2.72, 2.72, 2.76, 2.76, 2.76, 2.76, 2.76, 2.77]}, "guest_Voronoi_volume_A3": 14.6, "largest_move_of_the_host_A": 0.08, "guest_Bader_charge_e": 0.59}}], "at_the_boundary": [{"form": "in place of Ru, on the plane (the roomiest site)", "such_places_per_nm2": 5.84, "r²SCAN": {"site_without_the_guest": {"neighbours": "13 Ru at a mean 2.79 Å", "Voronoi_volume_A3": 14.8}, "guest_to_neighbours_A": {"Ru": [2.66, 2.74, 2.74, 2.79, 2.79, 2.79, 2.79, 2.97, 2.98, 2.98, 2.98, 3.0, 3.0]}, "guest_Voronoi_volume_A3": 16.0, "largest_move_of_the_host_A": 0.13, "guest_Bader_charge_e": 0.6, "segregation_energy_eV": -0.68}}, {"form": "in place of Ru, 1.3 Å from the plane", "such_places_per_nm2": 11.68, "r²SCAN": {"site_without_the_guest": {"neighbours": "12 Ru at a mean 2.68 Å", "Voronoi_volume_A3": 13.6}, "guest_to_neighbours_A": {"Ru": [2.68, 2.68, 2.72, 2.73, 2.75, 2.76, 2.77, 2.78, 2.78, 2.8, 2.8, 2.94]}, "guest_Voronoi_volume_A3": 14.9, "largest_move_of_the_host_A": 0.19, "guest_Bader_charge_e": 0.57}}, {"form": "in place of Ru, 3.4 Å from the plane", "such_places_per_nm2": 11.68, "r²SCAN": {"site_without_the_guest": {"neighbours": "12 Ru at a mean 2.68 Å", "Voronoi_volume_A3": 13.6}, "guest_to_neighbours_A": {"Ru": [2.7, 2.75, 2.75, 2.75, 2.75, 2.75, 2.76, 2.76, 2.78, 2.78, 2.79, 2.79]}, "guest_Voronoi_volume_A3": 14.8, "largest_move_of_the_host_A": 0.13, "guest_Bader_charge_e": 0.6}}, {"form": "in place of Ru, 2.9 Å from the plane", "such_places_per_nm2": 11.68, "r²SCAN": {"site_without_the_guest": {"neighbours": "12 Ru at a mean 2.68 Å", "Voronoi_volume_A3": 13.6}, "guest_to_neighbours_A": {"Ru": [2.66, 2.66, 2.71, 2.71, 2.71, 2.74, 2.74, 2.76, 2.76, 2.81, 2.81, 3.05]}, "guest_Voronoi_volume_A3": 14.8, "largest_move_of_the_host_A": 0.15, "guest_Bader_charge_e": 0.57}}, {"form": "in place of Ru, 1.9 Å from the plane", "such_places_per_nm2": 11.68, "r²SCAN": {"site_without_the_guest": {"neighbours": "12 Ru at a mean 2.69 Å", "Voronoi_volume_A3": 13.6}, "guest_to_neighbours_A": {"Ru": [2.61, 2.62, 2.65, 2.65, 2.69, 2.75, 2.75, 2.8, 2.8, 2.96, 2.97, 2.97]}, "guest_Voronoi_volume_A3": 14.8, "largest_move_of_the_host_A": 0.14, "guest_Bader_charge_e": 0.56}}, {"form": "in place of Ru, on the plane (the tightest site)", "such_places_per_nm2": 5.84, "r²SCAN": {"site_without_the_guest": {"neighbours": "11 Ru at a mean 2.61 Å", "Voronoi_volume_A3": 12.9}, "guest_to_neighbours_A": {"Ru": [2.61, 2.61, 2.61, 2.62, 2.68, 2.68, 2.68, 2.68, 2.73, 2.78, 2.78]}, "guest_Voronoi_volume_A3": 14.0, "largest_move_of_the_host_A": 0.08, "guest_Bader_charge_e": 0.53}}], "lowest_form": {"segregation_energy_eV": {"r²SCAN": -0.68, "PBEsol": -0.7, "RPBE": -0.67}, "agreement": "The methods agree on the sign. In r²SCAN, PBEsol and RPBE the boundary binds the guest. They span 0.03 eV, or 4% of the largest."}, "cohesion": {"method": "The cell is parted at the weakest cut that was found for the clean boundary (others may be as weak) by 13 Å of vacuum, with a dipole correction, and relaxed. The change in the work of separation is the guest's energy on the faces less that in its lowest form at the boundary (Rice and Wang's measure), so a positive one strengthens it and a negative one embrittles it. This is ideal brittle parting, with no plasticity, and it matters only as far as the guest gathers there. r²SCAN relaxed 4 of the potential's forms on the faces.", "lab_check": "This sort passed its lab check, of the sign of a guest's effect on cohesion in metals. Most of those measurements are loose, and the size of the change is unchecked.", "with_the_guest_in_its_lowest_form_on_or_just_under_either_face": {"form": "added, 0.8 Å beyond the outermost plane of a face", "r²SCAN": {"guest_to_neighbours_A": {"Ru": [2.78, 2.8, 2.8, 2.83, 2.83]}, "largest_move_of_the_host_A": 0.05, "guest_Bader_charge_e": 0.34, "change_in_work_function_eV": -0.14, "segregation_energy_eV": -2.85}, "change_in_work_of_separation_eV_per_guest": {"r²SCAN": -2.17, "PBEsol": -2.26, "RPBE": -2.08}, "at_this_coverage": {"r²SCAN": {"J_m2": -0.51, "percent_of_the_clean_work": -8.9}}, "agreement": "The methods agree on the sign. In r²SCAN, PBEsol and RPBE it lowers the work of separation of the boundary. They span 0.18 eV, or 8% of the largest."}, "with_the_guest_left_where_that_cut_finds_it": {"form": "in place of Ru, 1.0 Å beneath the outermost plane of a face, though open to the vacuum", "r²SCAN": {"site_without_the_guest": {"neighbours": "10 Ru at a mean 2.66 Å", "Voronoi_volume_A3": 17.3}, "guest_off_that_site_A": 0.48, "guest_to_neighbours_A": {"Ru": [2.62, 2.7, 2.7, 2.77, 2.77, 2.91, 2.91, 2.98, 2.98, 3.1]}, "largest_move_of_the_host_A": 0.19, "guest_Bader_charge_e": 0.53, "change_in_work_function_eV": -0.04, "segregation_energy_eV": -1.44}, "change_in_work_of_separation_eV_per_guest": {"r²SCAN": -0.76, "PBEsol": -0.78, "RPBE": -0.71}, "at_this_coverage": {"r²SCAN": {"J_m2": -0.18, "percent_of_the_clean_work": -3.1}}, "agreement": "The methods agree on the sign. In r²SCAN, PBEsol and RPBE it lowers the work of this parting, which isn't the easiest. They span 0.07 eV, or 9% of the largest."}}, "structure": {"about": "The lowest form at the boundary, relaxed in r²SCAN, in Å, from the guest outwards. The boundary is normal to z.", "cell": [[5.408, 6.333, 0.0], [-5.408, 6.333, 0.0], [0.0, 0.0, 25.388]], "atoms": "In 0.00 0.00 0.00; Ru 0.00 -2.66 0.00; Ru -2.74 -0.05 0.00; Ru 2.74 -0.05 0.00; Ru -1.38 1.97 1.40; Ru 1.38 1.97 1.40; Ru -1.38 1.97 -1.40; Ru 1.38 1.97 -1.40; Ru 1.36 -1.75 -1.98; Ru -1.36 -1.75 1.98; Ru -1.36 -1.75 -1.98; Ru 1.36 -1.75 1.98; Ru 0.00 0.28 -2.98; Ru 0.00 0.28 2.99; Ru 0.00 3.73 0.00; Ru -2.70 -2.61 0.00; Ru 2.70 -2.61 0.00; Ru 2.69 0.27 -2.93; Ru -2.70 0.27 -2.93; Ru 2.69 0.27 2.94; Ru -2.70 0.27 2.94; Ru 0.00 2.84 3.46; Ru 0.00 2.84 -3.46; Ru 1.37 -4.47 -1.31; Ru -1.37 -4.47 -1.31; Ru 1.37 -4.47 1.32; Ru -1.37 -4.47 1.31; Ru 0.00 -3.48 3.45; Ru 0.00 -3.48 -3.46; Ru -1.35 -1.49 -4.55; Ru 1.35 -1.49 -4.55; Ru 1.35 -1.49 4.56; Ru -1.35 -1.49 4.56; Ru 1.36 4.62 -1.95; Ru -1.36 4.62 -1.95; Ru 1.36 4.62 1.95; Ru -1.36 4.62 1.95; Ru 2.72 2.85 3.46; Ru 2.72 2.85 -3.46; Ru -2.72 2.85 3.46; Ru -2.72 2.85 -3.46; Ru 1.35 1.11 -5.06; Ru -1.36 1.11 -5.06; Ru -1.36 1.11 5.06; Ru 1.35 1.11 5.06; Ru -4.06 -1.49 -4.54; Ru 4.06 -1.49 4.54; Ru 4.06 -1.49 -4.54; Ru -4.06 -1.49 4.54; Ru 0.00 6.32 0.00; Ru 4.06 1.10 -5.03; Ru 4.06 1.10 5.04; Ru -4.06 1.10 -5.04; Ru -4.06 1.10 5.04; Ru 0.00 -0.62 -6.63; Ru 0.00 -0.62 6.63; Ru 0.00 -6.07 -2.92; Ru 0.00 -6.07 2.93; Ru 0.00 3.11 -6.09; Ru 0.00 3.11 6.09; Ru 0.00 -3.22 -6.08; Ru 0.00 -3.22 6.09; Ru 2.71 -0.62 6.63; Ru 2.70 -0.62 -6.63; Ru -2.71 -0.62 6.63; Ru -2.71 -0.62 -6.63; Ru 2.70 3.11 -6.08; Ru -2.70 3.11 -6.08; Ru 2.70 3.11 6.08; Ru -2.70 3.11 6.08; Ru 1.35 1.39 -7.68; Ru -1.35 1.39 -7.68; Ru 1.35 1.39 7.68; Ru -1.35 1.39 7.68; Ru 1.35 -2.35 -8.17; Ru -1.35 -2.35 8.17; Ru -1.36 -2.35 -8.17; Ru 1.35 -2.35 8.17; Ru 0.00 5.71 6.62; Ru 0.00 5.71 -6.62; Ru 4.05 1.40 -7.68; Ru 4.06 1.40 7.68; Ru -4.06 1.40 -7.68; Ru -4.06 1.40 7.68; Ru 1.35 3.99 -8.17; Ru -1.35 3.99 -8.17; Ru 1.35 3.99 8.17; Ru -1.35 3.99 8.17; Ru 0.00 -0.36 -9.26; Ru 0.00 -0.36 9.26; Ru 2.70 -0.36 -9.26; Ru -2.71 -0.36 -9.26; Ru 2.70 -0.36 9.26; Ru -2.71 -0.36 9.26; Ru 0.00 2.22 9.78; Ru 0.00 2.22 -9.78; Ru 2.70 2.22 9.78; Ru 2.70 2.22 -9.78; Ru -2.71 2.22 9.78; Ru -2.71 2.22 -9.78; Ru 0.00 -4.11 9.78; Ru 0.00 -4.11 -9.78; Ru 0.00 5.98 -9.26; Ru 0.00 5.98 9.26; Ru 1.35 -2.11 -10.74; Ru -1.35 -2.11 -10.74; Ru 1.35 -2.11 10.74; Ru -1.35 -2.11 10.74; Ru 1.35 0.62 -11.38; Ru -1.35 0.62 -11.38; Ru 1.35 0.62 11.39; Ru -1.35 0.62 11.39; Ru 1.35 4.22 -10.74; Ru -1.35 4.22 -10.74; Ru 1.35 4.22 10.74; Ru -1.35 4.22 10.74; Ru 4.05 0.62 -11.38; Ru 4.05 0.62 11.39; Ru -4.06 0.62 -11.38; Ru -4.06 0.62 11.39; Ru 0.00 -1.23 -12.69; Ru 0.00 2.51 -12.69; Ru 2.70 -1.23 -12.69; Ru -2.71 -1.23 -12.69; Ru 2.70 2.51 -12.69; Ru -2.71 2.51 -12.69; Ru 0.00 -3.82 -12.69; Ru 0.00 5.10 -12.69"}, "run_times": ["relaxations with the learned potential PET-MAD, which propose the guest's sites, 3 runs (96 to 128 atoms): 97 to 201 s each on 16 vCPUs (AMD EPYC, Intel Xeon).", "r²SCAN relaxation, 13 runs (96 to 128 atoms): 79 to 757 s each on 8 vCPUs (AMD EPYC, Intel Xeon).", "r²SCAN single point, with a search for lower electronic states, in the DFT code, 2 runs (96 atoms): 659 to 3,491 s each on 8 vCPUs (AMD EPYC, Intel Xeon).", "PBEsol stresses of the perfect crystal, for its lattice, in the DFT code (2 atoms): 13 s on 16 vCPUs (AMD EPYC).", "PBEsol single point, with a search for lower electronic states, in the DFT code, 2 runs (96 atoms): 295 to 396 s each on 8 vCPUs (AMD EPYC, Intel Xeon).", "RPBE stresses of the perfect crystal, for its lattice, in the DFT code (2 atoms): 13 s on 16 vCPUs (AMD EPYC).", "RPBE single point, with a search for lower electronic states, in the DFT code, 2 runs (96 atoms): 255 to 1,150 s each on 8 vCPUs (AMD EPYC, Intel Xeon).", "r²SCAN single point, with a search for lower electronic states, in the DFT code, 7 runs (128 atoms): 493 to 1,760 s each on 16 vCPUs (AMD EPYC, AMD EPYC 9755, Intel Xeon).", "PBEsol single point, with a search for lower electronic states, in the DFT code, 3 runs (128 to 129 atoms): 20 to 29 s each on one H100.", "PBEsol single point, with a search for lower electronic states, in the DFT code, 2 runs (128 atoms): 20 to 27 s each on one H200.", "RPBE single point, with a search for lower electronic states, in the DFT code, 3 runs (128 to 129 atoms): 26 to 36 s each on one H100.", "RPBE single point, with a search for lower electronic states, in the DFT code, 2 runs (128 atoms): 20 to 31 s each on one H200.", "r²SCAN relaxation, 3 runs (128 to 129 atoms): 307 to 806 s each on 16 vCPUs (AMD EPYC, AMD EPYC 9755).", "r²SCAN relaxation, 2 runs (128 to 129 atoms): 15 to 16 s each on one H100.", "r²SCAN single point, with a search for lower electronic states, in the DFT code (128 atoms): 62 s on one H200.", "r²SCAN single point, with a search for lower electronic states, in the DFT code, 3 runs (128 to 129 atoms): 68 to 114 s each on one H100."]}